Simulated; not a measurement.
{"material": "Imma Zn₂SnO₄(011) [spinel (111)] on Cmcm InVO₄(011)", "family": "junctions of semiconductors and insulators", "design": {"substrate": "InVO4", "film": "Zn2SnO4", "fit": 1}, "method": "One abrupt interface between two stoichiometric slabs in vacuum, at 0 K, with the film strained to the substrate. Indices are on the axes of each space group's standard setting. Each crystal was relaxed beforehand in r²SCAN+rVV10 in VASP. The learned potential PET-MAD ranked its faces and endings, and with D3 chose the arrangement, and but for magnetic metals and some other magnets set the film's thinning and inner displacements and each slab's far face, which DFT holds as they are. r²SCAN+rVV10 in our DFT code (PAW, 480 eV, dipole correction) relaxed up to 6 Å on each side of the interface, and the same atoms of each slab alone, for up to three pairs of endings. The values are those of the pair with the highest work of separation less the cost of its two cuts, which is the potential's less what the bare slabs gain in DFT. Band edges are those of the unstrained bulk crystals in HSE06, plus any spin–orbit shift from r²SCAN in VASP, lined up by the atoms' potentials in each slab's middle, and followed to the interface along any field there.", "check_against_measurements": {"summary": "The valence offsets were compared with published measurements on 103 pairs, whatever face was measured, and the conduction offsets on 40, many of them derived from measured gaps. They were 0.91 and 0.93 eV off (root mean square). Half of the valence offsets were within 0.38 eV, but 19 missed by over 1 eV, and the worst by 3.9 eV. Sorted afterwards, those with a face that is said to be made neutral by a partly filled plane, or with a warning of a field, did no better than predicting no change, and those with a gap of over 6 eV were about 1.2 eV off. The work and the dipole are unchecked. About a fifth of the library was added after this comparison: most of its magnets, ordered alloys and semimetals, every crystal of over 24 atoms, and those with Pr, Nd or a noble gas.", "properties": {"valence offset": {"bar": "missed, with a mean error in a change of 0.92 eV, against a bar of 0.35 and 1.76 for predicting no change", "least_change_taken_as_resolved": "0.95 eV"}, "conduction offset": {"bar": "missed, with a mean error in a change of 0.70 eV, against a bar of 0.35 and 1.42 for predicting no change", "least_change_taken_as_resolved": "0.95 eV"}}}, "known_limit": "Our DFT code often warns that a k-mesh, which is shifted off Γ, lacks the crystal's symmetry. For 107 bulk crystals with that warning, the HSE06 gaps were within 0.1 eV of VASP's. Its effect on the slabs is untested.", "warnings": ["Zn₂SnO₄ is a small ordered cell, which stands for a crystal whose mixed atoms are usually disordered. Its gap and band edges may differ from a random one's by a few tenths of an eV.", "Nothing tests how far the two crystals would react in time, or whether this interface could be grown. Other faces, endings or oxygen contents can give very different values."], "caution": "Some of these results are doubtful; see the notes after them.", "substrate": {"formula": "InVO4", "space_group": "Cmcm", "lattice_lengths_A": [5.751, 8.446, 6.621], "face": "(011)", "cells_in_the_ending": 1, "outer_planes_before_relaxing": "O₄, V at 0.6 Å, In₂ at 1.2 Å, V at 1.8 Å (the cut goes through a plane of O₆, and leaves it partly filled, with O₄)", "on_the_relaxed_bare_face": "each element's outermost atom lies at a depth of 0.0 Å for O, 0.6 Å for V and 1.3 Å for In", "hse06_gap_eV": 4.65, "r2scan_rvv10_gap_without_spin_orbit_coupling_eV": 3.53, "spin_orbit_coupling_included": true, "bare_ionisation_energy_eV": 9.04, "bare_electron_affinity_eV": 4.39}, "film": {"formula": "Zn2SnO4", "space_group": "Imma", "lattice_lengths_A": [5.984, 6.236, 8.66], "face": "(011)", "cells_in_the_ending": 2, "outer_planes_before_relaxing": "O₄, Zn₂ at 0.7 Å, Sn₂ at 1.3 Å, Zn₂ at 1.8 Å", "on_the_relaxed_bare_face": "each element's outermost atom lies at a depth of 0.0 Å for O, 0.7 Å for Zn and 1.1 Å for Sn", "note": "The lattice lengths are the unstrained crystal's, and the bare levels the strained film's.", "hse06_gap_eV": 2.82, "r2scan_rvv10_gap_without_spin_orbit_coupling_eV": 1.53, "spin_orbit_coupling_included": true, "bare_ionisation_energy_eV": 8.06, "bare_electron_affinity_eV": 5.25}, "fit": "2 cells of Zn₂SnO₄(011) on 1 of InVO₄(011), with [100] along [100], in 61.7 Å² and 224 atoms; the film is strained by +0.6% and −3.9% in the plane and +1.2% along its normal", "values": {"valence_offset_eV": 1.41, "conduction_offset_eV": -0.42, "work_of_separation_J_per_m2": 2.02, "shortest_distance_across_A": 1.86, "interface_dipole_eV": 0.43, "alignment": "straddling (type I), with the lower conduction edge in Zn₂SnO₄ and the higher valence edge in Zn₂SnO₄"}, "standard_errors": {}, "definitions": {"valence_offset_eV": "The film's valence edge less the substrate's.", "conduction_offset_eV": "The film's conduction edge less the substrate's.", "work_of_separation_J_per_m2": "The energy to part the interface into two relaxed slabs, with the film still strained.", "shortest_distance_across_A": "The shortest distance between an atom of the substrate and one of the film.", "interface_dipole_eV": "How far joining raises the film's levels against the substrate's, from where a common vacuum level puts them."}, "search": ["the learned potential PET-MAD, with D3's dispersion, relaxed 48 placings of 3 pairs of endings, and has a work of separation of 1.89 J/m² for this one", "InVO₄ ends, before relaxing and in one cell of its face, in O₄, V at 0.6 Å, In₂ at 1.2 Å, V at 1.8 Å (the cut goes through a plane of O₆, and leaves it partly filled, with O₄)", "Zn₂SnO₄(011) is made neutral by a partly filled outer plane, and ends, before relaxing and in 2 cells of its face, in O₄, Zn₂ at 0.7 Å, Sn₂ at 1.3 Å, Zn₂ at 1.8 Å", "Zn₂SnO₄'s indices are on its ordered cell's axes, and its (011) is the (111) face of its parent spinel"], "other_endings": ["in the same DFT with Zn₂SnO₄ ending in another arrangement of the same planes, which ranks 0.17 J/m² behind: valence offset +1.04 eV, conduction offset −0.79 eV, dipole +0.23 eV and work of separation 1.83 J/m², with a bare ionisation energy of 8.22 eV for Zn₂SnO₄ and Zn–O nearest across (its joined cell's furthest atom, of O, moved 2.98 Å; less sure, for a rearranged joined cell and a rearranged bare slab)", "in the same DFT with Zn₂SnO₄ ending in O₄, Zn₄Sn₂ at 1.3 Å, O₈ at 2.5 Å, which ranks 0.41 J/m² behind: valence offset +0.95 eV, conduction offset −0.89 eV, dipole +0.31 eV and work of separation 1.61 J/m², with a bare ionisation energy of 8.41 eV for Zn₂SnO₄ and O–V nearest across (its joined cell's furthest atom, of O, moved 2.81 Å; less sure, for a rearranged joined cell, a rearranged bare slab and the start of a reaction or of mixing)"], "bonding": "shortest distance across 1.86 Å (O–V, the film's atom first); contacts within 1.17 times their covalent radii and 0.7 Å of both atoms' shortest: O–V 1.6 per nm² at 1.86 Å, Sn–O 4.9 per nm² at 2.00–2.21 Å, O–In 6.5 per nm² at 2.01–2.24 Å, Zn–O 6.5 per nm² at 2.02–2.12 Å", "structure": {"cell_A": [[5.751, 0.0, 0.0], [0.0, 10.732, 0.0], [0.0, 0.0, 57.6]], "symbols": "O O O O V In In V O O O O O O O O V In In V O O O O O O O O V In In V O O O O O O O O V In In V O O O O O O O O V In In V O O O O O O O O V In In V O O O O O O O O V In In V O O O O O O O O Zn Zn Sn Zn Zn Sn O O O O O O O O Zn Zn Sn Sn Zn Zn O O O O O O O O Zn Zn Sn Zn Zn Sn O O O O O O O O Zn Zn Sn Sn Zn Zn O O O O O O O O Zn Zn Sn Zn Zn Sn O O O O O O O O Zn Zn Sn Sn Zn Zn O O O O O O O O Zn Zn Sn Zn Zn Sn O O O O O O O O Zn Zn Sn Sn Zn Zn O O O O O O O O Zn Zn Sn Zn Zn Sn O O O O O O O O Zn Zn Sn Sn Zn Zn O O O O", "substrate_atoms": 84, "positions_from_the_learned_potential_A": [[4.36, 2.77, 7.1], [1.38, 2.78, 7.1], [0.0, 0.24, 7.01], [5.75, 5.44, 6.93], [5.75, 1.93, 7.6], [2.87, 3.68, 8.2], [0.0, 9.44, 8.26], [5.75, 5.78, 8.47], [5.75, 1.92, 9.28], [5.74, 7.51, 8.65], [1.52, 5.1, 9.18], [4.23, 5.1, 9.18], [1.41, 10.14, 9.69], [4.34, 10.14, 9.69], [2.87, 7.79, 9.73], [2.87, 2.27, 9.79], [2.88, 9.35, 10.28], [5.75, 0.58, 10.87], [2.87, 5.9, 10.71], [2.87, 2.47, 11.42], [2.88, 9.43, 11.93], [2.87, 4.08, 11.8], [4.34, 1.71, 12.05], [1.4, 1.71, 12.05], [4.27, 6.75, 12.21], [1.48, 6.75, 12.21], [0.0, 4.41, 12.36], [0.0, 9.78, 12.36], [0.0, 5.99, 12.85], [2.88, 7.93, 13.43], [0.0, 2.56, 13.43], [0.0, 9.87, 14.02], [0.0, 6.09, 14.51], [0.0, 0.72, 14.51], [1.48, 9.09, 14.62], [4.28, 9.09, 14.62], [1.4, 3.44, 14.85], [4.35, 3.44, 14.85], [2.88, 1.08, 14.96], [2.88, 6.44, 14.96], [2.88, 2.67, 15.45], [0.0, 4.61, 16.04], [2.88, 9.97, 16.04], [2.88, 6.54, 16.62], [2.88, 2.77, 17.11], [2.88, 8.13, 17.12], [4.35, 5.77, 17.23], [1.4, 5.77, 17.23], [4.28, 0.12, 17.45], [1.48, 0.12, 17.45], [0.0, 8.49, 17.56], [0.0, 3.12, 17.56], [0.0, 10.08, 18.06], [2.88, 1.28, 18.64], [0.0, 6.65, 18.64], [0.0, 3.22, 19.23], [5.72, 10.18, 19.71], [5.74, 4.81, 19.71], [1.49, 2.47, 19.83], [4.28, 2.43, 19.83], [1.37, 7.49, 20.15], [4.35, 7.49, 20.13], [2.87, 5.16, 20.21], [2.8, 10.54, 20.18], [2.86, 6.73, 20.74], [5.7, 8.72, 21.25], [2.92, 3.3, 21.25], [2.77, 10.64, 21.83], [2.89, 6.77, 22.41], [2.87, 1.49, 22.32], [4.23, 9.8, 22.41], [1.26, 9.94, 22.43], [4.36, 4.18, 22.67], [1.5, 4.13, 22.67], [5.72, 1.86, 22.69], [0.15, 7.53, 23.04], [0.04, 3.37, 23.29], [2.88, 5.27, 23.89], [5.5, 0.01, 23.83], [0.25, 7.6, 24.67], [0.15, 3.35, 25.02], [5.22, 9.03, 25.24], [1.97, 8.55, 25.21], [4.41, 6.6, 25.19], [2.62, 3.71, 50.67], [5.53, 9.07, 50.67], [5.49, 5.72, 50.47], [2.65, 0.35, 50.47], [4.02, 4.7, 49.54], [1.23, 4.69, 49.58], [5.52, 7.46, 49.47], [1.17, 10.05, 49.57], [4.13, 10.06, 49.56], [2.64, 2.09, 49.47], [5.51, 9.08, 48.2], [2.66, 3.72, 48.2], [2.64, 9.3, 48.29], [5.52, 3.93, 48.29], [4.11, 6.46, 48.26], [1.17, 6.46, 48.27], [1.24, 1.1, 48.27], [4.05, 1.1, 48.26], [2.64, 7.51, 47.44], [5.52, 2.15, 47.44], [5.52, 5.54, 46.99], [2.64, 0.17, 46.99], [5.52, 8.97, 46.31], [2.65, 3.6, 46.31], [4.0, 10.05, 45.65], [1.28, 10.05, 45.65], [1.13, 4.68, 45.65], [4.16, 4.69, 45.65], [5.52, 7.12, 45.68], [2.64, 1.75, 45.69], [2.65, 7.42, 45.49], [5.52, 2.06, 45.49], [1.21, 6.44, 44.38], [4.08, 6.45, 44.38], [2.64, 9.13, 44.38], [4.08, 1.08, 44.38], [1.21, 1.08, 44.38], [5.52, 3.76, 44.38], [2.64, 0.1, 43.26], [5.52, 5.47, 43.26], [5.52, 0.34, 43.09], [2.65, 5.7, 43.09], [1.27, 8.19, 43.11], [4.01, 8.19, 43.11], [4.15, 2.83, 43.11], [1.14, 2.83, 43.11], [5.52, 9.25, 42.35], [2.64, 3.88, 42.35], [2.64, 7.3, 41.82], [5.52, 1.93, 41.82], [2.64, 10.71, 41.29], [5.52, 5.34, 41.29], [1.14, 1.03, 40.53], [4.15, 1.03, 40.53], [4.01, 6.4, 40.53], [1.27, 6.4, 40.53], [2.65, 8.89, 40.55], [5.52, 3.52, 40.55], [5.52, 9.13, 40.38], [2.65, 3.76, 40.38], [4.08, 8.14, 39.26], [1.21, 8.15, 39.26], [5.52, 0.1, 39.26], [1.21, 2.78, 39.26], [4.08, 2.78, 39.26], [2.64, 5.46, 39.26], [5.52, 1.8, 38.14], [2.64, 7.17, 38.14], [2.65, 2.04, 37.97], [5.52, 7.4, 37.97], [4.15, 9.89, 37.99], [1.14, 9.9, 37.99], [1.27, 4.53, 37.99], [4.01, 4.53, 37.99], [2.64, 0.22, 37.23], [5.52, 5.59, 37.23], [5.52, 9.0, 36.7], [2.64, 3.63, 36.7], [5.52, 1.68, 36.17], [2.64, 7.04, 36.17], [4.01, 2.73, 35.41], [1.27, 2.73, 35.41], [1.14, 8.1, 35.41], [4.15, 8.1, 35.41], [5.52, 10.59, 35.43], [2.65, 5.23, 35.43], [2.65, 0.1, 35.26], [5.52, 5.46, 35.26], [1.21, 9.85, 34.14], [4.08, 9.85, 34.14], [2.64, 1.8, 34.14], [4.08, 4.48, 34.14], [1.21, 4.48, 34.14], [5.52, 7.16, 34.14], [2.64, 3.5, 33.02], [5.52, 8.87, 33.02], [5.52, 3.74, 32.85], [2.65, 9.1, 32.85], [1.27, 0.86, 32.87], [4.01, 0.86, 32.87], [4.15, 6.23, 32.87], [1.14, 6.23, 32.87], [5.52, 1.92, 32.11], [2.64, 7.29, 32.11], [2.64, 10.7, 31.58], [5.52, 5.33, 31.58], [2.64, 3.38, 31.05], [5.52, 8.74, 31.05], [1.14, 4.45, 30.28], [4.14, 4.44, 30.3], [4.02, 9.81, 30.3], [1.26, 9.82, 30.3], [2.64, 1.57, 30.31], [5.52, 6.93, 30.32], [5.53, 1.82, 30.16], [2.64, 7.19, 30.17], [4.07, 0.85, 29.01], [1.23, 0.87, 28.99], [5.51, 3.5, 29.03], [1.21, 6.22, 29.0], [4.07, 6.21, 29.05], [2.63, 8.89, 29.04], [5.51, 5.21, 27.93], [2.64, 10.57, 27.89], [2.67, 5.57, 27.74], [5.52, 0.17, 27.8], [4.17, 2.6, 27.73], [1.1, 2.61, 27.69], [1.27, 7.95, 27.8], [4.01, 8.01, 27.77], [2.57, 3.67, 27.05], [5.55, 9.1, 27.23], [5.47, 1.66, 26.37], [2.73, 7.12, 26.42], [5.14, 4.93, 26.06], [2.59, 10.49, 25.88], [3.42, 4.12, 25.45], [1.28, 6.12, 25.22], [1.09, 0.75, 25.23], [4.08, 0.81, 25.19]], "relaxed_positions_A": [[4.36, 2.77, 7.1], [1.38, 2.78, 7.1], [0.0, 0.24, 7.01], [5.75, 5.44, 6.93], [5.75, 1.93, 7.6], [2.87, 3.68, 8.2], [0.0, 9.44, 8.26], [5.75, 5.78, 8.47], [5.75, 1.92, 9.28], [5.74, 7.51, 8.65], [1.52, 5.1, 9.18], [4.23, 5.1, 9.18], [1.41, 10.14, 9.69], [4.34, 10.14, 9.69], [2.87, 7.79, 9.73], [2.87, 2.27, 9.79], [2.88, 9.35, 10.28], [5.75, 0.58, 10.87], [2.87, 5.9, 10.71], [2.87, 2.47, 11.42], [2.88, 9.43, 11.93], [2.87, 4.08, 11.8], [4.34, 1.71, 12.05], [1.4, 1.71, 12.05], [4.27, 6.75, 12.21], [1.48, 6.75, 12.21], [0.0, 4.41, 12.36], [0.0, 9.78, 12.36], [0.0, 5.99, 12.85], [2.88, 7.93, 13.43], [0.0, 2.56, 13.43], [0.0, 9.87, 14.02], [0.0, 6.09, 14.51], [0.0, 0.72, 14.51], [1.48, 9.09, 14.62], [4.28, 9.09, 14.62], [1.4, 3.44, 14.85], [4.35, 3.44, 14.85], [2.88, 1.08, 14.96], [2.88, 6.44, 14.96], [2.88, 2.67, 15.45], [0.0, 4.61, 16.04], [2.88, 9.97, 16.04], [2.88, 6.54, 16.62], [2.88, 2.77, 17.11], [2.88, 8.13, 17.12], [4.35, 5.77, 17.23], [1.4, 5.77, 17.23], [4.28, 0.12, 17.45], [1.48, 0.12, 17.45], [0.0, 8.49, 17.56], [0.0, 3.12, 17.56], [0.0, 10.08, 18.06], [2.88, 1.28, 18.64], [0.0, 6.65, 18.64], [0.0, 3.22, 19.23], [5.72, 10.18, 19.71], [5.73, 4.81, 19.71], [1.49, 2.47, 19.82], [4.28, 2.43, 19.82], [1.37, 7.49, 20.13], [4.34, 7.49, 20.1], [2.87, 5.16, 20.18], [2.79, 10.53, 20.16], [2.86, 6.73, 20.71], [5.7, 8.71, 21.24], [2.92, 3.31, 21.24], [2.77, 10.63, 21.82], [2.9, 6.76, 22.38], [2.87, 1.48, 22.3], [4.22, 9.79, 22.4], [1.27, 9.93, 22.42], [4.37, 4.19, 22.64], [1.5, 4.13, 22.65], [5.71, 1.85, 22.67], [0.14, 7.47, 23.0], [0.04, 3.37, 23.26], [2.88, 5.27, 23.88], [5.51, 0.0, 23.82], [0.23, 7.56, 24.64], [0.13, 3.36, 25.0], [5.26, 9.01, 25.21], [2.0, 8.56, 25.19], [4.4, 6.58, 25.17], [2.62, 3.71, 50.66], [5.53, 9.07, 50.66], [5.49, 5.71, 50.46], [2.65, 0.35, 50.46], [4.02, 4.7, 49.53], [1.23, 4.69, 49.57], [5.52, 7.46, 49.46], [1.17, 10.05, 49.56], [4.13, 10.06, 49.55], [2.64, 2.09, 49.46], [5.51, 9.08, 48.19], [2.66, 3.71, 48.19], [2.64, 9.3, 48.28], [5.52, 3.93, 48.28], [4.11, 6.46, 48.24], [1.17, 6.46, 48.26], [1.24, 1.1, 48.25], [4.05, 1.09, 48.25], [2.64, 7.51, 47.43], [5.52, 2.15, 47.43], [5.52, 5.54, 46.98], [2.64, 0.17, 46.98], [5.52, 8.96, 46.3], [2.65, 3.6, 46.3], [4.0, 10.05, 45.64], [1.28, 10.05, 45.64], [1.13, 4.68, 45.64], [4.16, 4.68, 45.64], [5.52, 7.12, 45.67], [2.64, 1.75, 45.67], [2.65, 7.42, 45.48], [5.52, 2.05, 45.48], [1.21, 6.44, 44.37], [4.08, 6.45, 44.37], [2.64, 9.13, 44.37], [4.08, 1.08, 44.37], [1.21, 1.08, 44.37], [5.52, 3.76, 44.37], [2.64, 0.1, 43.25], [5.52, 5.46, 43.25], [5.52, 0.33, 43.08], [2.65, 5.7, 43.08], [1.27, 8.19, 43.1], [4.01, 8.19, 43.1], [4.15, 2.82, 43.1], [1.14, 2.83, 43.1], [5.52, 9.25, 42.34], [2.64, 3.88, 42.34], [2.64, 7.29, 41.81], [5.52, 1.93, 41.81], [2.64, 10.71, 41.28], [5.52, 5.34, 41.28], [1.14, 1.03, 40.52], [4.15, 1.03, 40.52], [4.01, 6.4, 40.52], [1.27, 6.4, 40.52], [2.65, 8.89, 40.54], [5.52, 3.52, 40.54], [5.52, 9.13, 40.37], [2.65, 3.76, 40.37], [4.08, 8.14, 39.25], [1.21, 8.15, 39.25], [5.52, 0.1, 39.25], [1.21, 2.78, 39.25], [4.08, 2.78, 39.25], [2.64, 5.46, 39.25], [5.52, 1.8, 38.13], [2.64, 7.16, 38.13], [2.65, 2.04, 37.96], [5.52, 7.4, 37.96], [4.15, 9.89, 37.98], [1.14, 9.89, 37.98], [1.27, 4.53, 37.98], [4.01, 4.53, 37.98], [2.64, 0.22, 37.22], [5.52, 5.58, 37.22], [5.52, 8.99, 36.69], [2.64, 3.63, 36.69], [5.52, 1.68, 36.16], [2.64, 7.04, 36.16], [4.01, 2.73, 35.4], [1.27, 2.73, 35.4], [1.14, 8.1, 35.4], [4.15, 8.1, 35.4], [5.52, 10.59, 35.42], [2.65, 5.22, 35.42], [2.65, 0.1, 35.25], [5.52, 5.46, 35.25], [1.21, 9.84, 34.13], [4.08, 9.85, 34.13], [2.64, 1.8, 34.13], [4.08, 4.48, 34.13], [1.21, 4.48, 34.13], [5.52, 7.16, 34.13], [2.64, 3.5, 33.01], [5.52, 8.87, 33.01], [5.52, 3.74, 32.84], [2.65, 9.1, 32.84], [1.27, 0.86, 32.86], [4.01, 0.86, 32.86], [4.15, 6.23, 32.86], [1.14, 6.23, 32.86], [5.52, 1.92, 32.1], [2.64, 7.28, 32.1], [2.64, 10.7, 31.57], [5.52, 5.33, 31.57], [2.64, 3.38, 31.04], [5.52, 8.74, 31.04], [1.14, 4.44, 30.27], [4.14, 4.44, 30.28], [4.02, 9.81, 30.28], [1.26, 9.82, 30.29], [2.64, 1.56, 30.3], [5.52, 6.93, 30.3], [5.52, 1.82, 30.14], [2.65, 7.19, 30.15], [4.06, 0.85, 29.0], [1.21, 0.86, 28.99], [5.51, 3.5, 29.01], [1.21, 6.22, 28.99], [4.07, 6.21, 29.04], [2.63, 8.89, 29.03], [5.51, 5.21, 27.91], [2.63, 10.57, 27.89], [2.68, 5.58, 27.71], [5.51, 0.17, 27.78], [4.17, 2.61, 27.71], [1.09, 2.61, 27.68], [1.27, 7.95, 27.79], [4.01, 8.02, 27.75], [2.56, 3.67, 27.05], [5.56, 9.1, 27.21], [5.47, 1.66, 26.36], [2.72, 7.14, 26.4], [5.08, 4.9, 26.07], [2.58, 10.48, 25.87], [3.38, 4.09, 25.42], [1.28, 6.14, 25.19], [1.1, 0.76, 25.22], [4.08, 0.79, 25.18]], "largest_force_eV_per_A": 0.068}, "notes_on_the_results": {"warnings": ["InVO₄'s bare levels, and so the dipole, are those of its partly filled plane, and may be far from a real surface's. So may the line-up, where the crystals hardly bond.", "Zn₂SnO₄'s bare levels, and so the dipole, are those of its partly filled plane, and may be far from a real surface's. So may the line-up, where the crystals hardly bond.", "The joined cell has rearranged, moving an atom of O in InVO₄ by 2.1 Å and an atom of O in Zn₂SnO₄ by 2.2 Å, and another search could end elsewhere."]}, "run_times": ["structure search with the learned potential PET-MAD and D3 (224 atoms): 1,112 s on 16 vCPUs (AMD EPYC).", "r²SCAN+rVV10 potentials and edges of a bulk crystal in our DFT code, 2 runs (12 to 14 atoms): 9 to 10 s each on 16 vCPUs (AMD EPYC).", "HSE06 band edges of a bulk crystal in our DFT code, 2 runs (12 to 14 atoms): 11 to 15 s each on 16 vCPUs (AMD EPYC, Intel Xeon).", "r²SCAN+rVV10 relaxation of a slab in our DFT code, 7 runs (84 to 224 atoms): 92 to 950 s each on 16 vCPUs (AMD EPYC, Intel Xeon).", "r²SCAN+rVV10 single point of a slab in our DFT code, 7 runs (84 to 224 atoms): 26 to 278 s each on 16 vCPUs (AMD EPYC)."]}